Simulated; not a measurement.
{"series": "Ordered monolayers: R = undecyl; α-quartz SiO₂(0001) with 9.7 geminal silanols per nm²; 3.25 molecules per nm²", "what_changes": "the head", "about": "These values are gathered from the members' own records, and the series may have further members that aren't given here. A pair of members is compared in the methods that have both. The methods disagree on it if two put it in opposite orders, each by more than any stated margin, and it's otherwise too close to tell if one is within that margin. Signs are counted likewise. A percentage is null where the mean size is within the margin. Agreement between methods doesn't show that they're right.", "quantities": [{"quantity": "the energy of the equation, per molecule, in eV", "methods_and_checks": ["Plane-wave PAW DFT in VASP 6.6.1, at 0 K with no vibrations. rev-vdW-DF2 relaxed the structures, and r²SCAN+rVV10, optB88-vdW and BEEF-vdW are single points on those. These calculations missed our marks against measured monolayers, as their changes of work function are off by 69 to 87%, mostly too negative, and their energies are unchecked. A second, harder search of 55 random layers found a packing over 0.1 eV lower for 3 of them, by up to 0.3 eV (16%). It moved their changes of work function, which depend strongly on the packing, by about 0.14 eV (12%) on average, and by up to 1.6 eV."], "members": [{"member": "O–H* + R–Si(OH)₃ → O–Si(OH)₂R* + H₂O", "note": "One of the face's O has moved by 1.0 Å under the layer, and the values include that change of the face.", "rev-vdW-DF2": -1.2, "r²SCAN+rVV10": -1.25, "optB88-vdW": -1.67, "BEEF-vdW": -0.92}, {"member": "O–H* + R–SiMe₂(NMe₂) → O–SiMe₂R* + HNMe₂", "note": "This layer is overcrowded: in rev-vdW-DF2 that of 2.44 per nm², at -1.18 eV a molecule, is lower even per area.", "rev-vdW-DF2": -0.82, "r²SCAN+rVV10": -0.93, "optB88-vdW": -1.32, "BEEF-vdW": -0.52}], "agreement": {"margin": 0.1, "all methods": {"on_each_member's_sign": {"agree": 2, "disagree": 0}, "on_each_pair's_order": {"agree": 1, "disagree": 0}}, "r²SCAN+rVV10 against rev-vdW-DF2": {"on_each_member's_sign": {"agree": 2, "disagree": 0}, "on_each_pair's_order": {"agree": 1, "disagree": 0}, "mean_difference": -0.08, "mean_absolute_difference_as_percent_of_the_mean_size": 7.9, "mean_absolute_difference_in_changes_between_members_as_percent_of_their_mean_size": 15.8}, "optB88-vdW against rev-vdW-DF2": {"on_each_member's_sign": {"agree": 2, "disagree": 0}, "on_each_pair's_order": {"agree": 1, "disagree": 0}, "mean_difference": -0.485, "mean_absolute_difference_as_percent_of_the_mean_size": 48.0, "mean_absolute_difference_in_changes_between_members_as_percent_of_their_mean_size": 7.9}, "BEEF-vdW against rev-vdW-DF2": {"on_each_member's_sign": {"agree": 2, "disagree": 0}, "on_each_pair's_order": {"agree": 1, "disagree": 0}, "mean_difference": 0.29, "mean_absolute_difference_as_percent_of_the_mean_size": 28.7, "mean_absolute_difference_in_changes_between_members_as_percent_of_their_mean_size": 5.3}}}, {"quantity": "the change of work function, in eV", "methods_and_checks": ["Plane-wave PAW DFT in VASP 6.6.1, at 0 K with no vibrations. rev-vdW-DF2 relaxed the structures, and r²SCAN+rVV10, optB88-vdW and BEEF-vdW are single points on those. These calculations missed our marks against measured monolayers, as their changes of work function are off by 69 to 87%, mostly too negative, and their energies are unchecked. A second, harder search of 55 random layers found a packing over 0.1 eV lower for 3 of them, by up to 0.3 eV (16%). It moved their changes of work function, which depend strongly on the packing, by about 0.14 eV (12%) on average, and by up to 1.6 eV."], "members": [{"member": "O–H* + R–Si(OH)₃ → O–Si(OH)₂R* + H₂O", "note": "One of the face's O has moved by 1.0 Å under the layer, and the values include that change of the face.", "rev-vdW-DF2": -0.31, "r²SCAN+rVV10": -0.3, "optB88-vdW": -0.31, "BEEF-vdW": -0.31}, {"member": "O–H* + R–SiMe₂(NMe₂) → O–SiMe₂R* + HNMe₂", "note": "This layer is overcrowded: in rev-vdW-DF2 that of 2.44 per nm², at -1.18 eV a molecule, is lower even per area.", "rev-vdW-DF2": -1.33, "r²SCAN+rVV10": -1.32, "optB88-vdW": -1.33, "BEEF-vdW": -1.32}], "agreement": {"margin": 0.3, "all methods": {"on_each_member's_sign": {"agree": 1, "disagree": 0, "too_close_to_tell": 1}, "on_each_pair's_order": {"agree": 1, "disagree": 0}}, "r²SCAN+rVV10 against rev-vdW-DF2": {"on_each_member's_sign": {"agree": 1, "disagree": 0, "too_close_to_tell": 1}, "on_each_pair's_order": {"agree": 1, "disagree": 0}, "mean_difference": 0.01, "mean_absolute_difference_as_percent_of_the_mean_size": 1.2, "mean_absolute_difference_in_changes_between_members_as_percent_of_their_mean_size": 0.0}, "optB88-vdW against rev-vdW-DF2": {"on_each_member's_sign": {"agree": 2, "disagree": 0}, "on_each_pair's_order": {"agree": 1, "disagree": 0}, "mean_difference": 0.0, "mean_absolute_difference_as_percent_of_the_mean_size": 0.0, "mean_absolute_difference_in_changes_between_members_as_percent_of_their_mean_size": 0.0}, "BEEF-vdW against rev-vdW-DF2": {"on_each_member's_sign": {"agree": 2, "disagree": 0}, "on_each_pair's_order": {"agree": 1, "disagree": 0}, "mean_difference": 0.005, "mean_absolute_difference_as_percent_of_the_mean_size": 0.6, "mean_absolute_difference_in_changes_between_members_as_percent_of_their_mean_size": 1.0}}}]}